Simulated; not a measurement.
{"formula": "Sc5Pt2As", "space_group": "I4/mcm", "property": "plasma frequency and Fermi velocity", "method": {"name": "r²SCAN", "program": "The DFT code and BoltzTraP2 26.3.1", "known_error": "In our tests on 28 metals, its plasma frequencies missed the measured ones by 13% in the median and were mostly too high, most of all in the magnets Fe and FeSn, at 1.7 and 2.6 times the measured."}, "notes": ["BoltzTraP2 interpolated the bands from 452 irreducible k-points. The sums over the Fermi surface are at 300 K, without spin–orbit coupling. The plasma frequency is Drude's, unscreened. All electrons are taken to have one mean free path λ, which isn't calculated. Correlations that make electrons heavier are left out."], "values": {"plasma_frequency_eV": 1.82, "rms_fermi_velocity_1e5_m_per_s": 1.93, "resistivity_times_mean_free_path_1e-16_ohm_m2": 33.0, "lowest_plasma_frequency_eV": 1.63, "highest_plasma_frequency_eV": 2.15, "resistivity_times_mean_free_path_along_best_axis_1e-16_ohm_m2": 24.6, "resistivity_times_mean_free_path_along_worst_axis_1e-16_ohm_m2": 39.8}, "structure": {"cell": {"a": 6.955, "c": 13.246}, "sites": [["Sc", "4c", 0, 0, 0], ["Sc", "16l", 0.159, 0.659, 0.1478], ["Pt", "8h", 0.3592, 0.8592, 0], ["As", "4a", 0, 0, 0.25]], "relaxed_in": "r²SCAN", "starting_structure": "a guess, made by putting other elements into a structure that a learned potential had relaxed, and scaling its cell"}, "ground_state": {"method": "r²SCAN", "program": "dft", "energy_above_hull_meV_per_atom": 86, "magnetic_order": "none"}, "notes_on_the_results": {"notes": ["The plasma frequency is 1.63 eV in the ab plane and 2.15 along c, with a root mean square of 1.82. On their own k-mesh, these sums have 0.69 states per eV and atom at the Fermi level.", "The resistivity times λ is 39.8 × 10⁻¹⁶ Ω m² in the ab plane and 24.6 along c, with a harmonic mean of 33.0."]}, "run_times": {"this_property": ["r²SCAN single point with band energies, 7 runs (16 atoms, 147 k-points): from 11 s (bands at 30 k-points) to 81 s (bands at 320 k-points) on 16 vCPUs (Intel Xeon), summing to 5.4 min.", "BoltzTraP2, band interpolation and Boltzmann transport, 4 runs (16 atoms, 10 bands): from 3 s (30 irreducible k-points) to 4 s (452 irreducible k-points) on 4 vCPUs (AMD EPYC), summing to 14 s.", "Together these used 88 vCPU-minutes."]}}